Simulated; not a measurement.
{"property": "local vibrational modes of a defect", "host": "4H-SiC", "formula": "SiC", "defect": "C on a site of Si paired with an interstitial H", "symbol": "C_Si–H_i", "charge": "-1", "space_group_of_the_host": "P6_3mc", "series": ["Local modes of an interstitial H paired with another defect, in 4H-SiC", "Local modes of C_Si–H_i in 4H-SiC, by charge", "Local modes of C_Si–H_i(-1) across hosts"], "method": "Every value is calculated by DFT, and not measured, in the plane-wave PAW program VASP 6.6.1, and is in the meta-GGA r²SCAN unless it's under another method's name. The cell has 96 sites, on the lattice of r²SCAN in our DFT code, with one mean-value k-point, a cutoff of 500 eV and the PAW files C_GW_new, H_GW and Si. Its charge has a uniform background, and its forces no correction for that. Each run began with a rough one in PBEsol, from neutral atoms, whose mismatch in charge can set off a BRMIX warning there. The form and spin that it starts from were the lowest at this charge in HSE06, in a search of many sites, shapes and spins in our DFT code, on an earlier build, in which this charge is stable for some Fermi levels. That leaves out states whose carrier spreads into the host's bands. Such a search misses a lower form in about 4% of cases. r²SCAN relaxed that start, and moved each light atom (H#2 and C#1) by ±0.02 Å along three axes. The other force constants began as the perfect supercell's in r²SCAN, with guessed springs for new bonds. Those that a local mode needs were then calculated, by further moves along it, until at least 95% of it lay along calculated moves. That analysis is by our own code. To compare methods, the screened hybrid HSE06 and the GGAs PBEsol and RPBE were each set to relax the defect in that cell, and to move it there along the highest of those modes, up to three (only the highest of a degenerate set), allowing for a small change in their shape. All keep that one lattice. Each method's own would change its values. A stretch's anharmonic levels solve Schrödinger's equation on r²SCAN's curve along that mode alone. That leaves out its coupling to bends, rotation and the neighbours' own motion, which matters most for H between two atoms or in a strong hydrogen bond. There is no dispersion term, spin–orbit coupling, temperature or zero-point expansion of the lattice.", "lab_check": "For modes of H, r²SCAN passed a check against 43 measured lines, mostly stretches, in Si, Ge, III–V and II–VI compounds and oxides. Taking the anharmonic fundamental where one is given, it was 3.3% off on average and 12% at worst, and its changes between defects in one host were 15% off, with the right sign in all 61 that were over 3%. Ten of those stretches have only a harmonic value, which was 5% too high on average. With the same anharmonic shifts, HSE06 was about 4% off (mostly too high), PBEsol 6% (mostly too low) and RPBE 3%. For modes of heavier atoms, r²SCAN passed a check against 45 measured lines in semiconductors, with none in an oxide. It found no mode for one. Its harmonic values of the rest were 2.0% off on average and 9% at worst, and its changes between defects in one host were 8% off, with the right sign in 269 of the 270 that were over 3%. HSE06 was about 2% off, and PBEsol and RPBE 3 to 4% too low. Over both H and heavier atoms, 45 isotope shifts were 4.6% off. Most of the measured lines were read in abstracts, reviews and tables, and no mode in a gap of the host's bands was among them.", "known_error": "In 95 defects in oxides, nitrides and other crystals with wide gaps, a cell of about twice this size changed local modes by 0.5% on average and 2.6% at most, but for one that relaxed otherwise. A 2×2×2 k-mesh changed those of about 120 defects by 0.2% on average and 3% at most. Harder PAW files at 950 eV changed 115 defects' modes by 0.5% on average and 7% at most. Moving every atom changed three defects' by at most 0.2%. A mode near a band's edge can count as local in one cell and not in another, and one can be missed if it's weakly localised, above all in a gap, or if it lies mostly on a displaced neighbour. Under 1,000 cm⁻¹ HSE06's values, which come from its forces, are now and then rough. ", "definitions": "A local mode here lies outside the perfect crystal's phonon bands (over 1% above their top, or in a gap and 2.5% clear of them), and has at least 30% of its kinetic energy on the light atoms and their neighbours. The defect's other atoms may have modes of their own, which are given apart, and only where they were calculated and lie over 2% above the bands. The point group is that of the atoms within about 3 Å of the defect, to 0.05 Å. Modes that it makes degenerate are given as one, at their mean, since the cell's shape and its k-points can split them, and can lower the point group too. Wavenumbers are harmonic unless they're called anharmonic, and are for each element's commonest isotope. Whether a mode shows in infrared absorption or Raman scattering isn't calculated. A light atom's force constants and own wavenumbers are with every other atom held, along its three principal axes, and aren't lines of a spectrum. Its quartiles are those of the wavenumbers among which its kinetic energy along that axis is shared once all atoms move. Inside the host's bands these are rough, since they rest mostly on the perfect crystal's force constants, and are no sharp lines. A small v is a vacancy.", "structure_in_r²SCAN": {"shape": "One C lies 0.40 Å from a 4-fold site of Si, with 1 H at 1.10 Å and 3 C at 1.63 Å. One H lies between the sites, with 1 C at 1.10 Å. Those two atoms are 1.10 Å apart.", "point_group": "Cs", "atoms_Å": {"C#1": "0.000 0.000 0.000", "H#2": "0.900 -0.516 -0.370", "C#3": "-1.153 -0.943 -0.664", "C#4": "0.238 1.470 -0.667", "C#5": "0.224 -0.130 1.612"}, "largest_force_left_eV/Å": 0.009}, "electrons_in_r²SCAN": {"net_spin_μB": 0, "least_gap_within_one_spin_at_the_k_point_eV": 1.45, "energies_of_other_net_spins_above_it_unrelaxed_eV": {"2 μB": 1.51}}, "top_of_the_host's_phonon_bands_in_r²SCAN": "956 cm⁻¹, from the force constants of a perfect cell of 160 sites. Those lack the long-range field of the longest longitudinal optical waves, which may lie higher, or in a gap. Without that field a gap among the optical bands can also close, and a mode in it then isn't listed.", "local_modes": [{"r²SCAN_wavenumber_cm⁻¹": 2592, "degeneracy": 1, "lies": "171% above the host's phonon bands", "motion": "It mainly stretches C#1–H#2.", "shares_of_its_kinetic_energy": {"H#2": 0.93, "C#1": 0.07}, "moves_for_a_longest_of_1": {"C#1": "-0.06 0.04 0.03", "H#2": "0.82 -0.47 -0.33"}, "changes_of_bonds_with_those_moves": {"C#1–H#2": 1.08}, "direction_of_H#2's_move": "71° from the c axis", "isotopes_in_r²SCAN": [{"change": "D in place of H at H#2", "wavenumber_cm⁻¹": 1900, "shift_cm⁻¹": -691.9, "ratio_of_H's_to_D's": 1.364}, {"change": "¹³C in place of ¹²C at C#1", "wavenumber_cm⁻¹": 2585, "shift_cm⁻¹": -6.6}], "anharmonic_in_r²SCAN": {"fundamental_cm⁻¹": "not given, as the stretch pulls on the neighbours too hard for one coordinate to describe it, which makes its harmonic value rough too", "change_in_C#1–H#2_in_Å_and_energy_in_eV": ["-0.301 2.386", "-0.150 0.393", "0.000 0.000", "0.150 0.167", "0.301 0.416", "0.451 0.614", "0.601 0.942", "0.751 1.916"]}, "by_method_cm⁻¹": {"r²SCAN": 2592, "HSE06": 2698, "PBEsol": 2205, "RPBE": 2444}, "methods'_range_as_%_of_their_mean": 19.8}, {"r²SCAN_wavenumber_cm⁻¹": 1373, "degeneracy": 1, "lies": "44% above the host's phonon bands", "motion": "H#2 moves across its bond to C#1: a bend, or wag.", "shares_of_its_kinetic_energy": {"H#2": 0.93, "C#4": 0.03, "C#3": 0.02}, "moves_for_a_longest_of_1": {"H#2": "0.48 0.88 -0.06"}, "direction_of_H#2's_move": "87° from the c axis", "isotopes_in_r²SCAN": [{"change": "D in place of H at H#2", "wavenumber_cm⁻¹": 1020, "shift_cm⁻¹": -352.0, "ratio_of_H's_to_D's": 1.345}], "by_method_cm⁻¹": {"r²SCAN": 1373, "HSE06": 1374, "PBEsol": 1299, "RPBE": 1321}, "methods'_range_as_%_of_their_mean": 5.6}, {"r²SCAN_wavenumber_cm⁻¹": 1357, "degeneracy": 1, "lies": "42% above the host's phonon bands", "motion": "H#2 moves across its bond to C#1: a bend, or wag.", "shares_of_its_kinetic_energy": {"H#2": 0.92, "C#5": 0.03, "C#1": 0.02}, "moves_for_a_longest_of_1": {"H#2": "0.32 -0.11 0.94", "C#5": "0.03 -0.02 -0.04"}, "direction_of_H#2's_move": "20° from the c axis", "isotopes_in_r²SCAN": [{"change": "D in place of H at H#2", "wavenumber_cm⁻¹": 1013, "shift_cm⁻¹": -343.7, "ratio_of_H's_to_D's": 1.339}, {"change": "¹³C in place of ¹²C at C#1", "wavenumber_cm⁻¹": 1356, "shift_cm⁻¹": -1.1}, {"change": "¹³C in place of ¹²C at C#5", "wavenumber_cm⁻¹": 1355, "shift_cm⁻¹": -1.7}], "by_method_cm⁻¹": {"r²SCAN": 1357, "HSE06": 1358, "PBEsol": 1286, "RPBE": 1306}, "methods'_range_as_%_of_their_mean": 5.5}], "light_atoms_in_r²SCAN": [{"atom": "H#2", "neighbours_Å": {"C#1": 1.101}, "principal_axes": [{"axis": "-0.82 0.47 0.33", "force_constant_eV/Å²": 23.3, "own_wavenumber_cm⁻¹": 2508, "quartiles_cm⁻¹": [2590, 2590, 2590]}, {"axis": "0.48 0.88 -0.05", "force_constant_eV/Å²": 6.59, "own_wavenumber_cm⁻¹": 1333, "quartiles_cm⁻¹": [1370, 1370, 1370]}, {"axis": "0.32 -0.12 0.94", "force_constant_eV/Å²": 6.41, "own_wavenumber_cm⁻¹": 1316, "quartiles_cm⁻¹": [1360, 1360, 1360]}], "harmonic_zero_point_energy_saved_by_D_meV": 92}, {"atom": "C#1", "neighbours_Å": {"H#2": 1.101, "C#3": 1.631, "C#4": 1.632, "C#5": 1.633}, "principal_axes": [{"axis": "-0.82 0.47 0.33", "force_constant_eV/Å²": 40.7, "own_wavenumber_cm⁻¹": 960, "quartiles_cm⁻¹": [560, 740, 880]}, {"axis": "0.57 0.62 0.54", "force_constant_eV/Å²": 22.5, "own_wavenumber_cm⁻¹": 714, "quartiles_cm⁻¹": [560, 630, 820]}, {"axis": "-0.05 -0.63 0.78", "force_constant_eV/Å²": 22.3, "own_wavenumber_cm⁻¹": 711, "quartiles_cm⁻¹": [560, 730, 820]}]}], "bonds_by_method_Å": {"C#1–H#2": {"r²SCAN": 1.101, "HSE06": 1.097, "PBEsol": 1.139, "RPBE": 1.115}}, "host_crystal": {"primitive_cell_Å": ["3.0779 0.0000 0.0000", "-1.5390 2.6655 0.0000", "0.0000 0.0000 10.0772"], "supercell_matrices": {"96 sites": [[4, 2, 0], [-2, 2, 0], [1, 2, 1]]}}, "run_times": ["r²SCAN relaxation, force constants and local modes, in VASP, in the small cell (97 atoms): 2,918 s on 16 vCPUs (AMD EPYC).", "HSE06 relaxation and displacements, in VASP, in the small cell (97 atoms): 1,157 s on 32 vCPUs (AMD EPYC).", "PBEsol relaxation and displacements, in VASP, in the small cell (97 atoms): 241 s on 16 vCPUs (AMD EPYC).", "RPBE relaxation and displacements, in VASP, in the small cell (97 atoms): 299 s on 16 vCPUs (AMD EPYC).", "r²SCAN single point at another spin, in VASP, in the small cell (97 atoms): 159 s on 16 vCPUs (AMD EPYC)."]}